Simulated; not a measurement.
{"formula": "Ag2CdO4", "space_group": "I4_1/a", "property": "effective masses", "method": {"name": "r²SCAN without spin–orbit coupling or phonons, as the bare bands' conductivity masses, averaged over each edge's carriers at 300 K", "program": "The DFT code and BoltzTraP2 26.3.1"}, "notes": ["A carrier's mass is the harmonic mean over directions.", "The distance to the next band is the least at one k-point, among the states within 0.1 eV of the edge.", "Coordinates of k are in the reciprocal axes of the conventional cell.", "The remaining notes are on the crystal's structure and ground state.", "The gap of an oxide of Zn, Cd, In or tetravalent Sn in r²SCAN is often half the real one."], "caution": "Some of these results are doubtful; see the notes after them.", "values": {"electron_mass_mₑ": 2.1, "electron_masses_by_direction_mₑ": {"in the ab plane": 1.6, "along c": 5.3}, "electron_density_of_states_mass_mₑ": 3.0, "effective_density_of_conduction_states_at_300_K_per_cm3": 1.3e+20, "conduction_bottom_at": "Γ", "distance_to_the_next_conduction_band_eV": 0.75, "hole_mass_mₑ": 5.0, "hole_masses_by_direction_mₑ": {"in the ab plane": 4.0, "along c": 9.2}, "hole_density_of_states_mass_mₑ": 15, "effective_density_of_valence_states_at_300_K_per_cm3": 1.4e+21, "valence_top_at": "near k = (0.17, 0.1, 0.06)", "distance_to_the_next_valence_band_eV": 0.0}, "structure": {"origin_choice": 2, "cell": {"a": 5.874, "c": 10.032}, "sites": [["Ag", "8c", 0, 0, 0], ["Cd", "4b", 0, 0.25, 0.625], ["O", "16f", 0.1541, 0.0503, 0.8245]], "relaxed_in": "r²SCAN", "starting_structure": "a guess, made by putting other elements into another crystal's structure, and relaxing or resizing it with learned potentials"}, "ground_state": {"method": "r²SCAN", "program": "dft", "energy_above_hull_meV_per_atom": 0, "magnetic_order": "none"}, "notes_on_the_results": {"notes": ["The gap of these bands, 1.11 eV, is well under HSE06's with spin–orbit coupling, 2.15, so their edges may be other states than the real ones, or have other shapes."], "on_the_method": {"known_error": "We have no test on bands as narrow as its holes', whose masses depend strongly on the functional, and whose real carriers often hop as small polarons."}}, "run_times": {"this_property": ["r²SCAN single point with band energies, 2 runs (14 atoms, 4×4×4 k-mesh): 5 s (bands at 2 k-points) and 8 s (bands at 48 k-points) on 4 vCPUs (AMD EPYC).", "r²SCAN single point with band energies, 4 runs (14 atoms, 4×4×4 k-mesh): from 12 s to 19 s (both of those: bands at 320 k-points) on 16 vCPUs, summing to 64 s.", "BoltzTraP2, band interpolation and Boltzmann transport (14 atoms, 6 bands, 548 irreducible k-points): 8 s on 4 vCPUs (AMD EPYC).", "Together these used 18 vCPU-minutes."]}}